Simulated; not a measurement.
{"material": "Pnma FeB(110) on I-4 ZnAl₂Te₄(100)", "family": "metals on semiconductors and insulators", "design": {"substrate": "ZnAl2Te4", "film": "FeB", "fit": 1}, "method": "One abrupt interface between two stoichiometric slabs in vacuum, at 0 K, with the film strained to the substrate. Indices are on the axes of each space group's standard setting. Each crystal was relaxed beforehand in r²SCAN+rVV10 in VASP. The learned potential PET-MAD ranked its faces and endings, and with D3 chose the arrangement, and but for magnetic metals and some other magnets set the film's thinning and inner displacements and each slab's far face, which DFT holds as they are. r²SCAN+rVV10 in our DFT code (PAW, 480 eV, dipole correction) relaxed up to 6 Å on each side of the interface, and the same atoms of each slab alone, for up to three pairs of endings. The values are those of the pair with the highest work of separation less the cost of its two cuts, which is the potential's less what the bare slabs gain in DFT. Band edges are those of the unstrained bulk crystals in HSE06, plus any spin–orbit shift from r²SCAN in VASP, lined up by the atoms' potentials in each slab's middle, and followed to the interface along any field there.", "check_against_measurements": {"summary": "The barriers were compared with published measurements on 249 pairs, whatever face was measured and with a pair's two barriers related by its measured gap, and were 0.45 eV off for electrons and 0.53 for holes (root mean square), with the largest misses on wide gaps. Their differences between two substrates under one metal beat predicting none, though for electrons only narrowly without the gaps of over 5 eV, but those between two metals on one substrate didn't: they were 0.44 eV off against 0.38, though 70% of those measured at 0.2 eV or more had the right sign. The works were compared with those of 62 pairs, mostly from liquid drops on ceramics or glass and then raised by 28% (the median by which the solid metals' calculated surface energies exceed their liquids' measured surface tensions), and were 0.76 J/m² too high on average, most of all on nitrides, SiC and diamond, and their differences were worse than predicting none (1.04 against 0.54 J/m²). The dipole is unchecked. Where two metals' barriers were calculated to differ by 0.65 eV or more, the measured difference was typically a third of that, so a ranking of metals is the calculation's, and may not hold in real contacts. The 25 electron barriers that were calculated at 0.6 eV or less, with 1.5 eV or more for holes, were 0.5 eV too low on average. About a fifth of the library was added after this comparison: most of its magnets, ordered alloys and semimetals, every crystal of over 24 atoms, and those with Pr, Nd or a noble gas. Eleven electron barriers with those metals, seven of them Cr's, were then 0.77 eV off, or 0.43 without Cr on BN, which was 2.2 eV too low. Three more were stopped unfinished.", "properties": {"electron barrier": {"bar": "missed, with an error in a change of substrate of 0.63 eV, against a bar of 0.40 and 1.31 for predicting no change", "least_change_taken_as_resolved": "0.65 eV"}, "hole barrier": {"bar": "missed, with an error in a change of substrate of 0.80 eV, against a bar of 0.40 and 1.71 for predicting no change", "least_change_taken_as_resolved": "0.8 eV"}}, "failed": {"a barrier's change between two metals on one substrate": "an error of 0.44 eV, against a bar of 0.40 and 0.38 for predicting no change", "work of separation": "an error in a change of 1.04 J/m², against a bar of 0.45 and 0.54 for predicting no change"}}, "known_limit": "Against measurements of liquid metals on crystals with a gap, this method's works of separation did worse than predicting no change. They are those of ideal, clean faces, and can be many times the measured ones, above all on diamond, SiC and nitrides. Our DFT code often warns that a k-mesh, which is shifted off Γ, lacks the crystal's symmetry. For 107 bulk crystals with that warning, the HSE06 gaps were within 0.1 eV of VASP's. Its effect on the slabs is untested.", "warnings": ["r²SCAN often makes a magnetic metal's moments too large, as it may FeB's.", "Nothing tests how far the two crystals would react in time, or whether this interface could be grown. Other faces, endings or oxygen contents can give very different values."], "caution": "Some of these results are doubtful; see the notes after them.", "substrate": {"formula": "ZnAl2Te4", "space_group": "I-4", "lattice_lengths_A": [6.006, 6.006, 11.836], "face": "(100)", "cells_in_the_ending": 1, "outer_planes_before_relaxing": "Te₂, ZnAl₂ at 1.6 Å (the cut goes through a plane of Te₄, and leaves it partly filled, with Te₂)", "on_the_relaxed_bare_face": "each element's outermost atom lies at a depth of 0.0 Å for Te, 1.5 Å for Al and 2.0 Å for Zn", "hse06_gap_eV": 2.2, "r2scan_rvv10_gap_without_spin_orbit_coupling_eV": 2.06, "spin_orbit_coupling_included": true, "bare_ionisation_energy_eV": 6.1, "bare_electron_affinity_eV": 3.9}, "film": {"formula": "FeB", "space_group": "Pnma", "lattice_lengths_A": [5.477, 2.916, 4.067], "face": "(110)", "cells_in_the_ending": 1, "outer_planes_before_relaxing": "B, Fe at 0.4 Å, Fe at 0.7 Å, B₂ at 1.2 Å (the cut goes through a plane of B₂, and leaves it partly filled, with B)", "on_the_relaxed_bare_face": "each element's outermost atom lies at a depth of 0.0 Å for B and 0.4 Å for Fe", "note": "The lattice lengths are the unstrained crystal's, and the bare levels the strained film's.", "bare_work_function_eV": 5.08}, "fit": "3 cells of FeB(110) on 1 of ZnAl₂Te₄(100), with [1-10] along [010], in 71.1 Å² and 150 atoms; the film is strained by −3.0% and −3.2% in the plane and +3.4% along its normal", "values": {"electron_barrier_eV": 1.38, "hole_barrier_eV": 0.81, "work_of_separation_J_per_m2": 1.14, "shortest_distance_across_A": 2.11, "interface_dipole_eV": -0.2}, "standard_errors": {}, "definitions": {"electron_barrier_eV": "The substrate's conduction edge less the Fermi level.", "hole_barrier_eV": "The Fermi level less the substrate's valence edge.", "work_of_separation_J_per_m2": "The energy to part the interface into two relaxed slabs, with the film still strained.", "shortest_distance_across_A": "The shortest distance between an atom of the substrate and one of the film.", "interface_dipole_eV": "How far joining raises the film's levels against the substrate's, from where a common vacuum level puts them."}, "search": ["the learned potential PET-MAD, with D3's dispersion, relaxed 64 placings of 2 pairs of endings, and has a work of separation of 1.73 J/m² for this one", "ZnAl₂Te₄ ends, before relaxing and in one cell of its face, in Te₂, ZnAl₂ at 1.6 Å (the cut goes through a plane of Te₄, and leaves it partly filled, with Te₂)", "FeB ends, before relaxing and in one cell of its face, in B, Fe at 0.4 Å, Fe at 0.7 Å, B₂ at 1.2 Å (the cut goes through a plane of B₂, and leaves it partly filled, with B)", "the potential has no spin, and was given Cr in place of Fe", "in the search, magnetic FeB kept its bulk's structure throughout"], "other_endings": ["in the same DFT with FeB ending in Fe, B₂ at 0.5 Å, Fe at 0.9 Å, Fe at 1.3 Å, which ranks 0.09 J/m² behind: electron barrier 1.51 eV, hole barrier 0.68 eV, dipole −0.60 eV and work of separation 0.83 J/m², with a bare work function of 4.81 eV for FeB and B–Zn nearest across (its joined cell's furthest atom, of Zn, moved 1.89 Å; less sure, for a rearranged joined cell, the start of a reaction or of mixing and an unsettled relaxation)"], "bonding": "shortest distance across 2.11 Å (B–Al, the film's atom first); contacts within 1.17 times their covalent radii and 0.7 Å of both atoms' shortest: B–Al 2.8 per nm² at 2.11–2.18 Å, B–Te 4.2 per nm² at 2.35–2.56 Å, B–Zn 1.4 per nm² at 2.36 Å, Fe–Zn 1.4 per nm² at 2.54 Å, Fe–Te 9.8 per nm² at 2.55–2.86 Å, Fe–Al 2.8 per nm² at 2.57–2.78 Å", "magnetism": ["bulk FeB is ferromagnetic, with 2.2 µB on Fe and 2.0 µB for each formula unit, which came lowest from 10 collinear starts in VASP's r²SCAN before it was relaxed, by 5 meV for each magnetic atom; longer and non-collinear orders weren't tried, and the real crystal's may differ", "in our DFT code's spheres, which differ from VASP's, its magnetic atoms nearest the interface have 1.6 to 2.2 µB on Fe, against 2.1 to 2.2 µB on Fe at the bare face; inside the slab they have 1.9 µB on Fe", "with spins started as in the bulk, the joined cell has 98.4 µB, and its parts 101.0"], "moments_of_the_structures_atoms_bohr_magnetons": [-0.0, -0.0, 0.0, -0.0, 0.0, -0.0, 0.0, -0.0, 0.0, -0.0, 0.0, -0.0, 0.0, -0.0, 0.0, -0.0, 0.0, 0.0, 0.0, -0.0, -0.0, -0.0, 0.0, 0.0, -0.0, -0.0, 0.0, 0.0, -0.0, -0.0, 0.0, -0.0, 0.0, -0.02, 0.0, -0.01, 0.0, -0.02, 0.01, -0.01, 0.0, -0.01, -0.15, 2.43, 2.45, -0.07, -0.11, 1.81, 1.92, -0.07, -0.07, 1.83, 1.86, -0.07, -0.06, 1.92, 1.86, -0.06, -0.06, 1.9, 1.88, -0.06, -0.06, 1.78, 1.89, -0.06, -0.06, 1.72, 1.9, -0.07, -0.07, 1.86, 1.86, -0.1, -0.05, 1.69, 1.81, -0.07, -0.15, 2.42, 2.44, -0.07, -0.11, 1.82, 1.92, -0.07, -0.07, 1.81, 1.85, -0.07, -0.06, 1.94, 1.86, -0.06, -0.05, 1.9, 1.87, -0.06, -0.06, 1.84, 1.74, -0.06, -0.06, 1.66, 1.93, -0.07, -0.06, 1.74, 1.27, -0.08, -0.07, 2.03, 2.24, -0.08, -0.15, 2.42, 2.45, -0.07, -0.11, 1.82, 1.93, -0.07, -0.07, 1.82, 1.86, -0.06, -0.06, 1.92, 1.86, -0.06, -0.06, 1.91, 1.87, -0.06, -0.06, 1.86, 1.82, -0.06, -0.06, 1.77, 1.95, -0.07, -0.06, 1.77, 1.61, -0.12, -0.06, 2.02, 1.57, -0.06], "structure": {"cell_A": [[6.006, 0.0, 0.0], [0.0, 11.836, 0.0], [0.0, 0.0, 44.8]], "symbols": "Te Te Zn Al Al Te Te Te Te Zn Al Al Te Te Te Te Zn Al Al Te Te Te Te Zn Al Al Te Te Te Te Zn Al Al Te Te Te Te Zn Al Al Te Te B Fe Fe B B Fe Fe B B Fe Fe B B Fe Fe B B Fe Fe B B Fe Fe B B Fe Fe B B Fe Fe B B Fe Fe B B Fe Fe B B Fe Fe B B Fe Fe B B Fe Fe B B Fe Fe B B Fe Fe B B Fe Fe B B Fe Fe B B Fe Fe B B Fe Fe B B Fe Fe B B Fe Fe B B Fe Fe B B Fe Fe B B Fe Fe B B Fe Fe B B Fe Fe B B Fe Fe B", "substrate_atoms": 42, "positions_from_the_learned_potential_A": [[4.56, 7.34, 7.23], [1.44, 10.41, 7.32], [3.4, 6.43, 9.26], [2.59, 11.36, 9.33], [5.97, 8.82, 8.74], [1.43, 1.6, 10.34], [4.59, 4.35, 10.37], [4.51, 10.21, 10.56], [1.48, 7.56, 10.57], [6.0, 0.03, 11.98], [0.01, 5.9, 11.96], [3.02, 2.97, 11.97], [4.44, 7.49, 13.38], [1.59, 10.27, 13.4], [1.41, 4.35, 13.53], [4.57, 1.57, 13.55], [3.0, 5.92, 14.97], [3.0, 0.0, 14.97], [0.0, 8.88, 14.97], [1.43, 1.57, 16.38], [4.59, 4.35, 16.4], [4.42, 10.27, 16.54], [1.57, 7.49, 16.56], [0.0, 0.0, 17.97], [0.0, 5.92, 17.97], [3.0, 2.96, 17.97], [4.44, 7.49, 19.38], [1.59, 10.27, 19.4], [1.41, 4.35, 19.54], [4.57, 1.57, 19.56], [2.95, 5.93, 21.03], [2.95, 0.02, 20.93], [0.04, 8.85, 20.93], [1.53, 1.58, 22.48], [4.73, 4.39, 22.3], [4.54, 10.38, 22.4], [1.52, 7.58, 22.67], [5.62, 0.39, 24.12], [5.73, 6.14, 24.04], [3.66, 2.53, 23.97], [1.77, 4.29, 24.94], [2.45, 10.91, 25.03], [5.06, 3.95, 37.57], [5.73, 5.94, 37.19], [3.39, 5.0, 36.81], [4.06, 6.99, 36.43], [1.39, 5.02, 36.24], [2.06, 6.97, 35.86], [5.73, 3.97, 35.48], [0.4, 5.92, 35.1], [3.73, 3.95, 34.91], [4.4, 5.94, 34.52], [2.07, 5.0, 34.15], [2.74, 6.99, 33.77], [0.07, 5.02, 33.58], [0.74, 6.97, 33.19], [4.41, 3.97, 32.82], [5.08, 5.92, 32.43], [2.41, 3.95, 32.24], [3.08, 5.94, 31.86], [0.74, 5.0, 31.48], [1.41, 6.99, 31.1], [4.75, 5.02, 30.91], [5.42, 6.97, 30.53], [3.08, 3.97, 30.15], [3.75, 5.92, 29.77], [1.08, 3.95, 29.58], [1.75, 5.94, 29.2], [5.42, 5.0, 28.82], [0.08, 6.99, 28.44], [3.42, 5.02, 28.25], [4.09, 6.97, 27.87], [1.75, 3.97, 27.49], [2.42, 5.92, 27.11], [5.76, 3.95, 26.92], [0.43, 5.94, 26.54], [4.09, 5.0, 26.16], [4.76, 6.99, 25.78], [5.06, 7.89, 37.57], [5.73, 9.88, 37.19], [3.39, 8.94, 36.81], [4.06, 10.94, 36.43], [1.39, 8.96, 36.24], [2.06, 10.92, 35.86], [5.73, 7.91, 35.48], [0.4, 9.87, 35.1], [3.73, 7.89, 34.91], [4.4, 9.88, 34.52], [2.07, 8.94, 34.15], [2.74, 10.94, 33.77], [0.07, 8.96, 33.58], [0.74, 10.92, 33.19], [4.41, 7.91, 32.82], [5.08, 9.87, 32.43], [2.41, 7.89, 32.24], [3.08, 9.88, 31.86], [0.74, 8.94, 31.48], [1.41, 10.94, 31.1], [4.75, 8.96, 30.91], [5.42, 10.92, 30.53], [3.08, 7.91, 30.15], [3.75, 9.87, 29.77], [1.08, 7.89, 29.58], [1.75, 9.88, 29.2], [5.42, 8.94, 28.82], [0.08, 10.94, 28.44], [3.42, 8.96, 28.25], [4.09, 10.92, 27.87], [1.75, 7.91, 27.49], [2.42, 9.87, 27.11], [5.76, 7.89, 26.92], [0.43, 9.88, 26.54], [4.09, 8.94, 26.16], [4.76, 10.94, 25.78], [5.06, 0.0, 37.57], [5.73, 1.99, 37.19], [3.39, 1.05, 36.81], [4.06, 3.04, 36.43], [1.39, 1.07, 36.24], [2.06, 3.03, 35.86], [5.73, 0.02, 35.48], [0.4, 1.98, 35.1], [3.73, 0.0, 34.91], [4.4, 1.99, 34.52], [2.07, 1.05, 34.15], [2.74, 3.04, 33.77], [0.07, 1.07, 33.58], [0.74, 3.03, 33.19], [4.41, 0.02, 32.82], [5.08, 1.98, 32.43], [2.41, 0.0, 32.24], [3.08, 1.99, 31.86], [0.74, 1.05, 31.48], [1.41, 3.04, 31.1], [4.75, 1.07, 30.91], [5.42, 3.03, 30.53], [3.08, 0.02, 30.15], [3.75, 1.98, 29.77], [1.08, 0.0, 29.58], [1.75, 1.99, 29.2], [5.42, 1.05, 28.82], [0.08, 3.04, 28.44], [3.42, 1.07, 28.25], [4.09, 3.03, 27.87], [1.75, 0.02, 27.49], [2.42, 1.98, 27.11], [5.76, 0.0, 26.92], [0.43, 1.99, 26.54], [4.09, 1.05, 26.16], [4.76, 3.04, 25.78]], "relaxed_positions_A": [[4.56, 7.34, 7.23], [1.44, 10.41, 7.32], [3.4, 6.43, 9.26], [2.59, 11.36, 9.33], [5.97, 8.82, 8.74], [1.43, 1.6, 10.34], [4.59, 4.35, 10.37], [4.51, 10.21, 10.56], [1.48, 7.56, 10.57], [6.0, 0.03, 11.98], [0.01, 5.9, 11.96], [3.02, 2.97, 11.97], [4.44, 7.49, 13.38], [1.59, 10.27, 13.4], [1.41, 4.35, 13.53], [4.57, 1.57, 13.55], [3.0, 5.92, 14.97], [3.0, 0.0, 14.97], [0.0, 8.88, 14.97], [1.43, 1.57, 16.38], [4.59, 4.35, 16.4], [4.42, 10.27, 16.54], [1.57, 7.49, 16.56], [0.0, 0.0, 17.97], [0.0, 5.92, 17.97], [3.0, 2.96, 17.97], [4.44, 7.49, 19.38], [1.59, 10.27, 19.4], [1.41, 4.35, 19.54], [4.57, 1.57, 19.56], [2.97, 5.92, 21.05], [2.94, 0.03, 20.96], [0.04, 8.86, 20.94], [1.5, 1.59, 22.57], [4.66, 4.32, 22.36], [4.54, 10.4, 22.43], [1.47, 7.54, 22.67], [5.69, 0.39, 24.2], [5.58, 6.12, 24.05], [3.43, 2.61, 24.17], [1.98, 4.79, 24.89], [2.55, 10.81, 25.07], [5.11, 3.94, 37.48], [5.78, 5.93, 37.1], [3.44, 4.99, 36.72], [4.11, 6.98, 36.34], [1.44, 5.01, 36.15], [2.11, 6.96, 35.77], [5.78, 3.95, 35.39], [0.45, 5.91, 35.01], [3.78, 3.94, 34.82], [4.45, 5.93, 34.44], [2.12, 4.99, 34.06], [2.79, 6.98, 33.68], [0.12, 5.01, 33.49], [0.79, 6.96, 33.11], [4.46, 3.95, 32.73], [5.13, 5.91, 32.35], [2.46, 3.94, 32.16], [3.13, 5.93, 31.78], [0.79, 4.99, 31.4], [1.46, 6.98, 31.02], [4.79, 4.98, 30.86], [5.46, 6.95, 30.47], [3.11, 3.97, 30.12], [3.77, 5.92, 29.72], [1.11, 3.97, 29.53], [1.76, 5.93, 29.19], [5.42, 4.98, 28.79], [0.09, 6.98, 28.42], [3.4, 5.0, 28.22], [4.09, 6.97, 27.86], [1.75, 3.97, 27.47], [2.4, 6.0, 27.1], [5.75, 3.92, 26.81], [0.38, 5.91, 26.7], [4.09, 4.99, 26.3], [4.8, 6.95, 25.82], [5.11, 7.88, 37.48], [5.78, 9.87, 37.1], [3.44, 8.93, 36.72], [4.11, 10.92, 36.34], [1.44, 8.95, 36.15], [2.11, 10.91, 35.77], [5.78, 7.9, 35.39], [0.45, 9.85, 35.01], [3.78, 7.88, 34.82], [4.45, 9.87, 34.44], [2.12, 8.93, 34.06], [2.79, 10.92, 33.68], [0.12, 8.95, 33.49], [0.79, 10.91, 33.11], [4.46, 7.9, 32.73], [5.13, 9.85, 32.35], [2.46, 7.88, 32.16], [3.13, 9.87, 31.78], [0.79, 8.93, 31.4], [1.46, 10.92, 31.02], [4.79, 8.92, 30.87], [5.46, 10.89, 30.46], [3.12, 7.9, 30.11], [3.78, 9.86, 29.75], [1.11, 7.91, 29.55], [1.76, 9.89, 29.21], [5.44, 8.92, 28.8], [0.12, 10.94, 28.42], [3.41, 8.92, 28.26], [4.11, 10.9, 27.95], [1.75, 7.91, 27.6], [2.39, 9.83, 27.19], [5.84, 7.9, 26.79], [0.41, 9.86, 26.69], [4.1, 8.92, 26.27], [4.79, 10.84, 25.88], [5.11, -0.01, 37.48], [5.78, 1.98, 37.1], [3.44, 1.04, 36.72], [4.11, 3.03, 36.34], [1.44, 1.06, 36.15], [2.11, 3.02, 35.77], [5.78, 0.01, 35.39], [0.45, 1.96, 35.01], [3.78, -0.01, 34.82], [4.45, 1.98, 34.44], [2.12, 1.04, 34.06], [2.79, 3.03, 33.68], [0.12, 1.06, 33.49], [0.79, 3.02, 33.11], [4.46, 0.01, 32.73], [5.13, 1.96, 32.35], [2.46, -0.01, 32.16], [3.13, 1.98, 31.78], [0.79, 1.04, 31.4], [1.46, 3.03, 31.02], [4.79, 1.03, 30.87], [5.45, 3.0, 30.46], [3.12, 0.02, 30.12], [3.77, 1.95, 29.73], [1.13, 0.03, 29.53], [1.77, 2.0, 29.15], [5.44, 1.03, 28.81], [0.09, 3.04, 28.41], [3.43, 1.03, 28.18], [4.05, 3.0, 27.93], [1.78, 0.02, 27.47], [2.43, 2.0, 27.04], [5.78, 0.01, 26.83], [0.39, 1.96, 26.72], [4.09, 1.01, 26.08], [4.7, 2.94, 25.92]], "largest_force_eV_per_A": 0.074}, "notes_on_the_results": {"warnings": ["ZnAl₂Te₄'s bare levels, and so the dipole, are those of its partly filled plane, and may be far from a real surface's. So may the line-up, where the crystals hardly bond.", "The joined cell has rearranged, moving an atom of Te in ZnAl₂Te₄ by 3.3 Å, and another search could end elsewhere.", "The crystals have begun to react or mix, and the values include that. These atoms have lost at least half of their shortest bonds to their own crystal, and are bonded to the other: 1 Te of ZnAl₂Te₄ (from Al to B)."]}, "run_times": ["structure search with the learned potential PET-MAD and D3 (150 atoms): 391 s on 16 vCPUs (AMD EPYC).", "r²SCAN+rVV10 potentials and edges of a bulk crystal in our DFT code (7 atoms): 11 s on 16 vCPUs (Intel Xeon).", "HSE06 band edges of a bulk crystal in our DFT code (7 atoms): 9 s on 16 vCPUs (AMD EPYC).", "r²SCAN+rVV10 relaxation of a slab in our DFT code, 7 runs (42 to 150 atoms): 60 to 4,946 s each on 16 vCPUs (Intel Xeon).", "r²SCAN+rVV10 single point of a slab in our DFT code, 4 runs (108 to 150 atoms): 154 to 903 s each on 60 vCPUs (AMD EPYC, Intel Xeon).", "r²SCAN+rVV10 single point of a slab in our DFT code (42 atoms): 224 s on 16 vCPUs (Intel Xeon)."]}